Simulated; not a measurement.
{"formula": "Y2Mn3Ge5", "space_group": "Ibam", "property": "Bader charges", "method": {"name": "r²SCAN, with Bader's analysis of the density", "program": "our DFT code", "known_error": "In our tests on over 100 crystals, our DFT code's and VASP's mean charges of an element differed by 0.01 e in the median, and by about 0.3 e at most, in perchlorates, where our DFT code's match a calculation with all the electrons."}, "notes": ["Sites are numbered by element in the order of the structure's list, and are given only where an element's atoms differ by 0.05 e or more.", "A Bader charge is not an oxidation state: in a salt it's usually smaller, and in an alloy it also counts how the atoms share the space.", "Our own script averages the atoms' charges, and gives any maximum of the density on a bond between two like atoms of a non-metal or metalloid to those atoms.", "Electrons between the atoms, as in an electride, count as an atom's unless the density has a maximum there.", "The remaining notes are on the crystal's structure and ground state.", "r²SCAN can give a metal moments that are too large, or that the real one lacks, and can choose the wrong order."], "caution": "The crystal's structure or ground state is in some doubt; see the notes after the results.", "values": {"mean_charges_e": {"Y": 1.68, "Mn": 0.27, "Ge": -0.83}, "charges_of_unlike_sites_e": {"Mn1": 0.46, "Mn2": 0.17, "Ge1": -0.82, "Ge2": -0.69, "Ge3": -0.98}, "mean_basin_volumes_Å3": {"Y": 15.8, "Mn": 13.7, "Ge": 21.0}}, "structure": {"cell": {"a": 9.967, "b": 12.297, "c": 5.81}, "sites": [["Y", "8j", 0.2351, 0.3637, 0], ["Mn", "4a", 0, 0, 0.25], ["Mn", "8j", 0.0846, 0.6451, 0], ["Ge", "4b", 0.5, 0, 0.25], ["Ge", "8g", 0, 0.2103, 0.25], ["Ge", "8j", 0.1834, 0.0956, 0]], "relaxed_in": "r²SCAN", "starting_structure": "a guess, made by putting other elements into another crystal's structure, and relaxing or resizing it with learned potentials"}, "ground_state": {"method": "r²SCAN", "program": "our DFT code", "energy_above_hull_meV_per_atom": 92, "magnetic_order": "antiferromagnetic", "kind_of_order_is_decided_in_this_method": false}, "notes_on_the_results": {"notes": ["The remaining notes are on the crystal's structure and ground state.", "The magnetic order is undecided, since the lowest states are too close to rank with confidence.", "In its magnetic order, a distortion strains the crystal by up to 0.8% and shifts atoms by up to 0.08 Å, which is averaged out in the structure that is given."]}, "run_times": {"this_property": ["Our DFT code, r²SCAN single point with Bader charges (40 atoms, 144 k-points, spin-polarised): 6.0 min on 16 vCPUs (AMD EPYC)."]}}